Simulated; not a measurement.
{"series": "Pairs of Al on a site of Si with a defect on a site of Si in zircon-type HfSiO4, at the charge -2", "what_changes": "the partner", "about": "These values are gathered from the members' own records, and the series may have further members that aren't given here. A pair of members is compared in the methods that have both. The methods disagree on it if two put it in opposite orders, each by more than any stated margin, and it's otherwise too close to tell if one is within that margin. Signs are counted likewise. A percentage is null where the mean size is within the margin. Agreement between methods doesn't show that they're right.", "quantities": [{"quantity": "the relaxation volume with the Fermi level tied to the valence band's edge, in Å³", "methods_and_checks": ["Plane-wave PAW DFT, from supercells' stresses, with each method on its own lattice. Against measurements, and as a share of their mean size, HSE06 missed the volumes of 12 dopants in Si, Ge, GaAs and diamond by 20% on average, the pressure shifts of 16 levels in Si, Ge, GaAs and InP by 19%, and the traceless dipoles of 6 defects in Si and diamond by 26%, with every clear sign right. Most of those levels' shifts are largely the band's own. No other host was checked, and so no oxide or nitride."], "members": [{"member": "Al on a site of Si", "note": "In the search this pair lay above its separated parts at every Fermi level, so it isn't bound, and would last only while they can't move.", "HSE06": 10.8, "DD-r²SCAN": 10.6, "r²SCAN": 10.8}, {"member": "B on a site of Si", "note": "In the search this pair lay above its separated parts at every Fermi level, so it isn't bound, and would last only while they can't move.", "HSE06": -0.7, "DD-r²SCAN": -0.7, "r²SCAN": -0.6, "HSEsol": -0.9}], "agreement": {"margin": 0.7, "all methods": {"on_each_member's_sign": {"agree": 1, "disagree": 0, "too_close_to_tell": 1}, "on_each_pair's_order": {"agree": 1, "disagree": 0}}, "DD-r²SCAN against HSE06": {"on_each_member's_sign": {"agree": 1, "disagree": 0, "too_close_to_tell": 1}, "on_each_pair's_order": {"agree": 1, "disagree": 0}, "mean_difference": -0.1, "mean_absolute_difference_as_percent_of_the_mean_size": 1.7, "mean_absolute_difference_in_changes_between_members_as_percent_of_their_mean_size": 1.7}, "r²SCAN against HSE06": {"on_each_member's_sign": {"agree": 1, "disagree": 0, "too_close_to_tell": 1}, "on_each_pair's_order": {"agree": 1, "disagree": 0}, "mean_difference": 0.05, "mean_absolute_difference_as_percent_of_the_mean_size": 0.9, "mean_absolute_difference_in_changes_between_members_as_percent_of_their_mean_size": 0.9}}}]}